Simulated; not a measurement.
{"material": "P6/mmm NbB₂(11-20) on Fdd2 TiP₂S₆(110)", "family": "metals on semiconductors and insulators", "design": {"substrate": "TiP2S6", "film": "NbB2", "fit": 1}, "method": "One abrupt interface between two stoichiometric slabs in vacuum, at 0 K, with the film strained to the substrate. Indices are on the axes of each space group's standard setting. Each crystal was relaxed beforehand in r²SCAN+rVV10 in VASP. The learned potential PET-MAD ranked its faces and endings, and with D3 chose the arrangement, and but for magnetic metals and some other magnets set the film's thinning and inner displacements and each slab's far face, which DFT holds as they are. r²SCAN+rVV10 in our DFT code (PAW, 480 eV, dipole correction) relaxed up to 6 Å on each side of the interface, and the same atoms of each slab alone, for up to three pairs of endings. The values are those of the pair with the highest work of separation less the cost of its two cuts, which is the potential's less what the bare slabs gain in DFT. Band edges are those of the unstrained bulk crystals in HSE06, plus any spin–orbit shift from r²SCAN in VASP, lined up by the atoms' potentials in each slab's middle, and followed to the interface along any field there.", "check_against_measurements": {"summary": "The barriers were compared with published measurements on 249 pairs, whatever face was measured and with a pair's two barriers related by its measured gap, and were 0.45 eV off for electrons and 0.53 for holes (root mean square), with the largest misses on wide gaps. Their differences between two substrates under one metal beat predicting none, though for electrons only narrowly without the gaps of over 5 eV, but those between two metals on one substrate didn't: they were 0.44 eV off against 0.38, though 70% of those measured at 0.2 eV or more had the right sign. The works were compared with those of 62 pairs, mostly from liquid drops on ceramics or glass and then raised by 28% (the median by which the solid metals' calculated surface energies exceed their liquids' measured surface tensions), and were 0.76 J/m² too high on average, most of all on nitrides, SiC and diamond, and their differences were worse than predicting none (1.04 against 0.54 J/m²). The dipole is unchecked. Where two metals' barriers were calculated to differ by 0.65 eV or more, the measured difference was typically a third of that, so a ranking of metals is the calculation's, and may not hold in real contacts. The 25 electron barriers that were calculated at 0.6 eV or less, with 1.5 eV or more for holes, were 0.5 eV too low on average. About a fifth of the library was added after this comparison: most of its magnets, ordered alloys and semimetals, every crystal of over 24 atoms, and those with Pr, Nd or a noble gas. Eleven electron barriers with those metals, seven of them Cr's, were then 0.77 eV off, or 0.43 without Cr on BN, which was 2.2 eV too low. Three more were stopped unfinished.", "properties": {"electron barrier": {"bar": "missed, with an error in a change of substrate of 0.63 eV, against a bar of 0.40 and 1.31 for predicting no change", "least_change_taken_as_resolved": "0.65 eV"}, "hole barrier": {"bar": "missed, with an error in a change of substrate of 0.80 eV, against a bar of 0.40 and 1.71 for predicting no change", "least_change_taken_as_resolved": "0.8 eV"}}, "failed": {"a barrier's change between two metals on one substrate": "an error of 0.44 eV, against a bar of 0.40 and 0.38 for predicting no change", "work of separation": "an error in a change of 1.04 J/m², against a bar of 0.45 and 0.54 for predicting no change"}}, "known_limit": "Against measurements of liquid metals on crystals with a gap, this method's works of separation did worse than predicting no change. They are those of ideal, clean faces, and can be many times the measured ones, above all on diamond, SiC and nitrides. Our DFT code often warns that a k-mesh, which is shifted off Γ, lacks the crystal's symmetry. For 107 bulk crystals with that warning, the HSE06 gaps were within 0.1 eV of VASP's. Its effect on the slabs is untested.", "warnings": ["Nothing tests how far the two crystals would react in time, or whether this interface could be grown. Other faces, endings or oxygen contents can give very different values."], "caution": "Some of these results are doubtful; see the notes after them.", "substrate": {"formula": "TiP2S6", "space_group": "Fdd2", "lattice_lengths_A": [7.633, 11.07, 21.064], "face": "(110)", "cells_in_the_ending": 1, "outer_planes_before_relaxing": "S₂, S₄ at 0.4 Å, P at 0.8 Å, P at 1.6 Å (the cut goes through a plane of PS₆, and leaves it partly filled, with S₂)", "on_the_relaxed_bare_face": "each element's outermost atom lies at a depth of 0.0 Å for S, 0.6 Å for P and 1.7 Å for Ti", "hse06_gap_eV": 2.33, "r2scan_rvv10_gap_without_spin_orbit_coupling_eV": 1.57, "spin_orbit_coupling_included": false, "bare_ionisation_energy_eV": 7.2, "bare_electron_affinity_eV": 4.87}, "film": {"formula": "NbB2", "space_group": "P6/mmm", "lattice_lengths_A": [3.098, 3.098, 3.32], "face": "(11-20)", "cells_in_the_ending": 1, "outer_planes_before_relaxing": "NbB₂, NbB₂ at 1.5 Å", "on_the_relaxed_bare_face": "each element's outermost atom lies at a depth of 0.0 Å for B and 0.1 Å for Nb", "note": "The lattice lengths are the unstrained crystal's, and the bare levels the strained film's.", "bare_work_function_eV": 4.76}, "fit": "8 cells of NbB₂(11-20) on 1 of TiP₂S₆(110), with [0001] along [1-10], in 141.6 Å² and 300 atoms; the film is strained by +1.3% and −1.9% in the plane and +0.1% along its normal", "values": {"electron_barrier_eV": 1.07, "hole_barrier_eV": 1.26, "work_of_separation_J_per_m2": 1.37, "shortest_distance_across_A": 1.84, "interface_dipole_eV": -1.18}, "standard_errors": {}, "definitions": {"electron_barrier_eV": "The substrate's conduction edge less the Fermi level.", "hole_barrier_eV": "The Fermi level less the substrate's valence edge.", "work_of_separation_J_per_m2": "The energy to part the interface into two relaxed slabs, with the film still strained.", "shortest_distance_across_A": "The shortest distance between an atom of the substrate and one of the film.", "interface_dipole_eV": "How far joining raises the film's levels against the substrate's, from where a common vacuum level puts them."}, "search": ["the learned potential PET-MAD, with D3's dispersion, relaxed 32 placings, and has a work of separation of 1.33 J/m² for this one", "TiP₂S₆ ends, before relaxing and in one cell of its face, in S₂, S₄ at 0.4 Å, P at 0.8 Å, P at 1.6 Å (the cut goes through a plane of PS₆, and leaves it partly filled, with S₂)", "NbB₂ ends, before relaxing and in one cell of its face, in NbB₂, NbB₂ at 1.5 Å"], "other_endings": [], "bonding": "shortest distance across 1.84 Å (B–S, the film's atom first); contacts within 1.17 times their covalent radii and 0.7 Å of both atoms' shortest: B–S 2.1 per nm² at 1.84–1.86 Å, B–P 1.4 per nm² at 1.95 Å, Nb–S 4.9 per nm² at 2.45–2.61 Å, Nb–P 1.4 per nm² at 2.54–2.56 Å", "structure": {"cell_A": [[6.723, 0.0, 0.0], [0.0, 21.064, 0.0], [0.0, 0.0, 44.8]], "symbols": "S S S S S S P P Ti Ti P P S S S S S S S S S S S S P P Ti Ti P P S S S S S S S S S S S S P P Ti Ti P P S S S S S S S S S S S S P P Ti Ti P P S S S S S S S S S S S S P P Ti Ti P P S S S S S S S S S S S S P P Ti Ti P P S S S S S S Nb B B Nb B B Nb B B Nb B B Nb B B Nb B B Nb B B Nb B B Nb B B Nb B B Nb B B Nb B B Nb B B Nb B B Nb B B Nb B B Nb B B Nb B B Nb B B Nb B B Nb B B Nb B B Nb B B Nb B B Nb B B Nb B B Nb B B Nb B B Nb B B Nb B B Nb B B Nb B B Nb B B Nb B B Nb B B Nb B B Nb B B Nb B B Nb B B Nb B B Nb B B Nb B B Nb B B Nb B B Nb B B Nb B B Nb B B Nb B B Nb B B Nb B B Nb B B Nb B B Nb B B Nb B B Nb B B Nb B B Nb B B Nb B B Nb B B Nb B B Nb B B Nb B B Nb B B Nb B B", "substrate_atoms": 108, "positions_from_the_learned_potential_A": [[5.02, 15.74, 6.79], [4.81, 12.39, 7.03], [1.91, 14.22, 7.04], [1.94, 10.34, 7.46], [4.95, 8.81, 7.52], [1.49, 6.89, 7.46], [3.81, 14.36, 7.37], [1.53, 8.69, 8.5], [4.11, 10.92, 8.5], [1.37, 6.15, 9.65], [6.11, 8.8, 9.14], [4.07, 14.11, 9.59], [3.35, 4.99, 10.23], [5.97, 7.07, 10.25], [2.46, 8.29, 10.25], [5.83, 10.48, 10.18], [6.04, 14.18, 10.16], [2.82, 1.65, 10.19], [3.13, 12.36, 10.13], [0.27, 4.04, 10.02], [0.05, 20.79, 10.33], [3.13, 19.42, 10.47], [6.52, 17.45, 10.48], [3.19, 15.63, 10.6], [2.09, 3.45, 10.69], [6.37, 19.18, 11.49], [1.94, 21.04, 11.84], [5.27, 15.76, 11.76], [4.25, 19.19, 12.13], [2.03, 3.41, 12.92], [0.65, 15.52, 13.09], [4.09, 17.45, 13.13], [0.74, 19.42, 13.19], [3.87, 20.79, 13.3], [3.99, 3.62, 13.35], [0.57, 12.19, 13.36], [1.15, 1.65, 13.42], [4.45, 14.15, 13.43], [4.57, 10.26, 13.48], [0.98, 8.89, 13.59], [4.35, 6.92, 13.65], [1.07, 4.99, 13.68], [6.41, 13.94, 13.86], [4.2, 8.67, 14.66], [6.5, 10.53, 14.96], [3.14, 5.26, 14.96], [2.08, 8.67, 15.27], [6.59, 13.94, 16.06], [5.21, 4.99, 16.24], [1.93, 6.92, 16.27], [5.3, 8.89, 16.33], [1.7, 10.26, 16.44], [1.83, 14.15, 16.49], [5.13, 1.65, 16.5], [5.71, 12.19, 16.56], [2.28, 3.62, 16.57], [2.41, 20.79, 16.62], [5.53, 19.42, 16.73], [2.18, 17.45, 16.79], [5.63, 15.52, 16.83], [4.24, 3.41, 17.01], [2.03, 19.21, 17.8], [4.33, 21.06, 18.1], [0.97, 15.79, 18.1], [6.64, 19.21, 18.41], [4.42, 3.41, 19.2], [3.04, 15.52, 19.38], [6.48, 17.45, 19.41], [3.13, 19.42, 19.47], [6.26, 20.79, 19.58], [6.38, 3.62, 19.64], [2.96, 12.19, 19.65], [3.54, 1.65, 19.7], [0.12, 14.15, 19.71], [0.24, 10.26, 19.77], [3.37, 8.89, 19.87], [0.02, 6.92, 19.93], [3.46, 4.99, 19.97], [2.08, 13.94, 20.15], [6.6, 8.67, 20.94], [2.16, 10.54, 21.24], [5.57, 5.24, 21.23], [4.48, 8.67, 21.54], [1.98, 14.02, 22.39], [1.03, 4.94, 22.41], [4.37, 6.9, 22.52], [0.97, 8.89, 22.62], [4.06, 10.22, 22.75], [3.76, 14.64, 23.03], [0.89, 1.59, 22.31], [1.28, 12.19, 22.89], [4.87, 3.65, 22.93], [4.72, 20.68, 22.62], [1.44, 18.89, 22.54], [4.57, 17.47, 22.42], [0.71, 15.54, 22.92], [0.14, 3.32, 23.21], [4.54, 19.02, 23.75], [0.28, 20.63, 23.48], [2.6, 16.88, 23.43], [2.84, 19.23, 25.43], [0.48, 2.65, 25.47], [3.74, 16.51, 25.63], [6.15, 18.79, 25.06], [2.15, 0.1, 25.01], [0.31, 6.15, 25.57], [5.71, 1.24, 24.95], [3.67, 6.09, 25.57], [5.38, 14.91, 37.95], [0.34, 16.68, 38.01], [0.33, 13.13, 38.01], [5.38, 12.28, 36.52], [0.33, 14.03, 36.49], [0.33, 15.79, 36.49], [5.38, 14.91, 34.94], [0.33, 16.67, 34.93], [0.33, 13.15, 34.93], [5.38, 12.28, 33.4], [0.34, 14.03, 33.4], [0.34, 15.79, 33.4], [5.38, 14.91, 31.84], [0.34, 16.66, 31.85], [0.33, 13.15, 31.86], [5.38, 12.28, 30.32], [0.33, 14.03, 30.31], [0.34, 15.79, 30.31], [5.4, 14.9, 28.73], [0.34, 16.67, 28.74], [0.33, 13.15, 28.76], [5.47, 17.57, 27.2], [0.34, 14.05, 27.23], [0.35, 15.76, 27.22], [5.38, 9.64, 37.95], [0.34, 11.42, 38.01], [0.33, 7.87, 38.01], [5.38, 7.01, 36.52], [0.33, 8.76, 36.49], [0.33, 10.52, 36.49], [5.38, 9.64, 34.94], [0.33, 11.4, 34.93], [0.33, 7.89, 34.93], [5.38, 7.01, 33.4], [0.34, 8.77, 33.4], [0.34, 10.52, 33.4], [5.38, 9.64, 31.84], [0.33, 11.4, 31.86], [0.33, 7.88, 31.85], [5.37, 7.02, 30.28], [0.33, 8.77, 30.32], [0.33, 10.52, 30.32], [5.37, 9.64, 28.74], [0.33, 11.4, 28.77], [0.33, 7.91, 28.76], [5.38, 12.27, 27.31], [0.33, 8.83, 27.3], [0.33, 10.51, 27.24], [5.38, 4.37, 37.95], [0.34, 6.15, 38.01], [0.33, 2.6, 38.01], [5.38, 1.74, 36.52], [0.33, 3.5, 36.49], [0.33, 5.26, 36.49], [5.38, 4.38, 34.94], [0.33, 6.13, 34.93], [0.33, 2.62, 34.93], [5.38, 1.74, 33.4], [0.34, 3.5, 33.4], [0.34, 5.26, 33.4], [5.38, 4.38, 31.82], [0.33, 6.13, 31.83], [0.34, 2.63, 31.84], [5.39, 1.75, 30.33], [0.33, 3.5, 30.27], [0.33, 5.26, 30.27], [5.35, 4.36, 28.73], [0.32, 6.16, 28.7], [0.34, 2.61, 28.72], [5.34, 7.08, 27.22], [0.25, 3.53, 27.16], [0.32, 5.23, 27.17], [5.38, 20.17, 37.95], [0.34, 0.89, 38.01], [0.33, 18.4, 38.01], [5.38, 17.54, 36.52], [0.33, 19.29, 36.49], [0.33, 21.05, 36.49], [5.38, 20.18, 34.94], [0.33, 0.87, 34.93], [0.33, 18.42, 34.93], [5.38, 17.54, 33.4], [0.34, 19.3, 33.4], [0.34, 21.05, 33.4], [5.38, 20.17, 31.85], [0.34, 0.87, 31.87], [0.34, 18.41, 31.86], [5.38, 17.53, 30.29], [0.34, 19.29, 30.34], [0.34, 21.05, 30.34], [5.39, 20.17, 28.77], [0.35, 0.87, 28.79], [0.35, 18.41, 28.81], [5.35, 1.69, 27.32], [0.37, 19.33, 27.34], [0.35, 20.98, 27.37], [2.01, 14.91, 37.95], [3.7, 16.68, 38.01], [3.7, 13.13, 38.01], [2.02, 12.28, 36.52], [3.7, 14.03, 36.49], [3.7, 15.79, 36.49], [2.02, 14.91, 34.94], [3.7, 16.67, 34.93], [3.7, 13.15, 34.93], [2.02, 12.28, 33.4], [3.7, 14.03, 33.4], [3.7, 15.79, 33.4], [2.02, 14.91, 31.84], [3.7, 16.66, 31.84], [3.7, 13.16, 31.86], [2.0, 12.28, 30.32], [3.7, 14.03, 30.32], [3.7, 15.78, 30.28], [2.0, 14.9, 28.74], [3.71, 16.66, 28.7], [3.69, 13.13, 28.8], [1.99, 17.57, 27.23], [3.69, 13.96, 27.28], [3.68, 15.63, 27.23], [2.01, 9.64, 37.95], [3.7, 11.42, 38.01], [3.7, 7.87, 38.01], [2.02, 7.01, 36.52], [3.7, 8.76, 36.49], [3.7, 10.52, 36.49], [2.02, 9.64, 34.94], [3.7, 11.4, 34.93], [3.7, 7.89, 34.93], [2.02, 7.01, 33.4], [3.7, 8.77, 33.4], [3.7, 10.52, 33.4], [2.01, 9.64, 31.85], [3.69, 11.4, 31.86], [3.69, 7.88, 31.85], [2.01, 7.02, 30.28], [3.69, 8.77, 30.32], [3.69, 10.52, 30.32], [2.01, 9.64, 28.74], [3.69, 11.39, 28.78], [3.69, 7.9, 28.77], [2.01, 12.27, 27.29], [3.69, 8.83, 27.29], [3.69, 10.51, 27.24], [2.01, 4.37, 37.95], [3.7, 6.15, 38.01], [3.7, 2.6, 38.01], [2.02, 1.74, 36.52], [3.7, 3.5, 36.49], [3.7, 5.26, 36.49], [2.02, 4.38, 34.94], [3.7, 6.13, 34.93], [3.7, 2.62, 34.93], [2.02, 1.74, 33.4], [3.7, 3.5, 33.4], [3.7, 5.26, 33.4], [2.01, 4.38, 31.82], [3.69, 6.13, 31.83], [3.69, 2.63, 31.85], [2.01, 1.74, 30.32], [3.69, 3.5, 30.31], [3.68, 5.26, 30.27], [2.02, 4.36, 28.71], [3.68, 6.14, 28.69], [3.67, 2.6, 28.78], [2.02, 7.08, 27.22], [3.69, 3.42, 27.25], [3.68, 5.13, 27.14], [2.01, 20.17, 37.95], [3.7, 0.89, 38.01], [3.7, 18.4, 38.01], [2.02, 17.54, 36.52], [3.7, 19.29, 36.49], [3.7, 21.05, 36.49], [2.02, 20.18, 34.94], [3.7, 0.87, 34.93], [3.7, 18.42, 34.93], [2.02, 17.54, 33.4], [3.7, 19.3, 33.4], [3.7, 21.05, 33.4], [2.02, 20.17, 31.85], [3.7, 0.87, 31.87], [3.7, 18.41, 31.84], [2.03, 17.53, 30.29], [3.71, 19.28, 30.29], [3.71, 21.04, 30.35], [2.04, 20.17, 28.81], [3.71, 0.86, 28.85], [3.71, 18.4, 28.67], [2.05, 1.61, 27.19], [3.72, 19.4, 27.17], [3.74, 0.0, 27.37]], "relaxed_positions_A": [[5.02, 15.74, 6.79], [4.81, 12.39, 7.03], [1.91, 14.22, 7.04], [1.94, 10.34, 7.46], [4.95, 8.81, 7.52], [1.49, 6.89, 7.46], [3.81, 14.36, 7.37], [1.53, 8.69, 8.5], [4.11, 10.92, 8.5], [1.37, 6.15, 9.65], [6.11, 8.8, 9.14], [4.07, 14.11, 9.59], [3.35, 4.99, 10.23], [5.97, 7.07, 10.25], [2.46, 8.29, 10.25], [5.83, 10.48, 10.18], [6.04, 14.18, 10.16], [2.82, 1.65, 10.19], [3.13, 12.36, 10.13], [0.27, 4.04, 10.02], [0.05, 20.79, 10.33], [3.13, 19.42, 10.47], [6.52, 17.45, 10.48], [3.19, 15.63, 10.6], [2.09, 3.45, 10.69], [6.37, 19.18, 11.49], [1.94, 21.04, 11.84], [5.27, 15.76, 11.76], [4.25, 19.19, 12.13], [2.03, 3.41, 12.92], [0.65, 15.52, 13.09], [4.09, 17.45, 13.13], [0.74, 19.42, 13.19], [3.87, 20.79, 13.3], [3.99, 3.62, 13.35], [0.57, 12.19, 13.36], [1.15, 1.65, 13.42], [4.45, 14.15, 13.43], [4.57, 10.26, 13.48], [0.98, 8.89, 13.59], [4.35, 6.92, 13.65], [1.07, 4.99, 13.68], [6.41, 13.94, 13.86], [4.2, 8.67, 14.66], [6.5, 10.53, 14.96], [3.14, 5.26, 14.96], [2.08, 8.67, 15.27], [6.59, 13.94, 16.06], [5.21, 4.99, 16.24], [1.93, 6.92, 16.27], [5.3, 8.89, 16.33], [1.7, 10.26, 16.44], [1.83, 14.15, 16.49], [5.13, 1.65, 16.5], [5.71, 12.19, 16.56], [2.28, 3.62, 16.57], [2.41, 20.79, 16.62], [5.53, 19.42, 16.73], [2.18, 17.45, 16.79], [5.63, 15.52, 16.83], [4.24, 3.41, 17.01], [2.03, 19.21, 17.8], [4.33, 21.06, 18.1], [0.97, 15.79, 18.1], [6.64, 19.21, 18.41], [4.42, 3.41, 19.2], [3.04, 15.52, 19.38], [6.48, 17.45, 19.41], [3.13, 19.42, 19.47], [6.26, 20.79, 19.58], [6.38, 3.62, 19.64], [2.96, 12.19, 19.65], [3.54, 1.65, 19.7], [0.12, 14.15, 19.71], [0.24, 10.26, 19.77], [3.37, 8.89, 19.87], [0.02, 6.92, 19.93], [3.46, 4.99, 19.97], [2.08, 13.94, 20.15], [6.58, 8.69, 20.95], [2.14, 10.58, 21.27], [5.56, 5.27, 21.23], [4.46, 8.7, 21.55], [2.4, 13.94, 22.41], [1.0, 4.97, 22.45], [4.36, 6.91, 22.53], [0.96, 8.88, 22.63], [4.06, 10.25, 22.76], [4.27, 13.83, 22.91], [0.83, 1.67, 22.31], [1.28, 12.22, 22.8], [4.8, 3.7, 22.95], [4.78, 20.42, 22.48], [1.49, 19.24, 22.31], [4.31, 17.01, 22.16], [1.25, 15.53, 23.13], [0.06, 3.38, 23.24], [4.61, 18.59, 23.36], [0.21, 20.73, 23.44], [2.44, 17.55, 23.57], [2.64, 19.18, 25.47], [0.39, 2.59, 25.44], [3.73, 16.39, 25.54], [6.15, 18.51, 24.8], [2.04, 0.07, 25.07], [0.26, 6.12, 25.57], [5.58, 1.2, 24.9], [3.62, 6.03, 25.57], [5.32, 14.87, 37.96], [0.28, 16.64, 38.02], [0.28, 13.09, 38.02], [5.32, 12.23, 36.53], [0.28, 13.99, 36.5], [0.28, 15.75, 36.5], [5.32, 14.87, 34.95], [0.28, 16.62, 34.94], [0.28, 13.11, 34.94], [5.32, 12.24, 33.41], [0.28, 13.99, 33.41], [0.28, 15.75, 33.41], [5.32, 14.87, 31.84], [0.28, 16.62, 31.84], [0.28, 13.12, 31.86], [5.32, 12.23, 30.31], [0.28, 13.99, 30.3], [0.28, 15.75, 30.3], [5.34, 14.85, 28.73], [0.27, 16.63, 28.73], [0.28, 13.11, 28.74], [5.41, 17.51, 27.1], [0.27, 14.01, 27.21], [0.29, 15.71, 27.21], [5.32, 9.6, 37.96], [0.28, 11.38, 38.02], [0.28, 7.82, 38.02], [5.32, 6.97, 36.53], [0.28, 8.72, 36.5], [0.28, 10.48, 36.5], [5.32, 9.6, 34.95], [0.28, 11.36, 34.94], [0.28, 7.85, 34.94], [5.32, 6.97, 33.41], [0.28, 8.72, 33.41], [0.28, 10.48, 33.41], [5.33, 9.6, 31.85], [0.28, 11.36, 31.86], [0.28, 7.85, 31.85], [5.32, 6.97, 30.27], [0.28, 8.72, 30.31], [0.28, 10.48, 30.31], [5.32, 9.6, 28.73], [0.28, 11.36, 28.75], [0.27, 7.87, 28.75], [5.32, 12.22, 27.29], [0.28, 8.79, 27.28], [0.28, 10.47, 27.21], [5.32, 4.33, 37.96], [0.28, 6.11, 38.02], [0.28, 2.56, 38.02], [5.32, 1.7, 36.53], [0.28, 3.46, 36.5], [0.28, 5.21, 36.5], [5.32, 4.34, 34.95], [0.28, 6.09, 34.94], [0.28, 2.58, 34.94], [5.32, 1.7, 33.41], [0.28, 3.46, 33.41], [0.28, 5.21, 33.41], [5.33, 4.34, 31.82], [0.28, 6.09, 31.83], [0.28, 2.59, 31.85], [5.32, 1.7, 30.33], [0.28, 3.46, 30.27], [0.27, 5.22, 30.26], [5.29, 4.33, 28.74], [0.27, 6.11, 28.69], [0.28, 2.57, 28.7], [5.28, 7.05, 27.17], [0.2, 3.48, 27.17], [0.26, 5.17, 27.16], [5.32, 20.13, 37.96], [0.28, 0.85, 38.02], [0.28, 18.36, 38.02], [5.32, 17.5, 36.53], [0.28, 19.25, 36.5], [0.28, 21.01, 36.5], [5.32, 20.13, 34.95], [0.28, 0.83, 34.94], [0.28, 18.38, 34.94], [5.32, 17.5, 33.41], [0.28, 19.26, 33.41], [0.28, 21.01, 33.41], [5.32, 20.12, 31.85], [0.28, 0.83, 31.86], [0.28, 18.37, 31.86], [5.3, 17.5, 30.28], [0.28, 19.24, 30.33], [0.28, 21.01, 30.33], [5.34, 20.12, 28.76], [0.29, 0.82, 28.76], [0.29, 18.37, 28.79], [5.28, 1.65, 27.29], [0.31, 19.27, 27.31], [0.3, 20.93, 27.33], [1.96, 14.87, 37.96], [3.64, 16.64, 38.02], [3.64, 13.09, 38.02], [1.96, 12.23, 36.53], [3.64, 13.99, 36.5], [3.64, 15.75, 36.5], [1.96, 14.87, 34.95], [3.64, 16.62, 34.94], [3.64, 13.11, 34.94], [1.96, 12.24, 33.41], [3.64, 13.99, 33.41], [3.64, 15.75, 33.41], [1.96, 14.87, 31.83], [3.64, 16.62, 31.84], [3.64, 13.12, 31.86], [1.96, 12.24, 30.31], [3.64, 13.99, 30.31], [3.64, 15.74, 30.27], [1.94, 14.84, 28.74], [3.66, 16.61, 28.67], [3.64, 13.09, 28.78], [1.93, 17.52, 27.25], [3.64, 13.92, 27.27], [3.6, 15.59, 27.19], [1.96, 9.6, 37.96], [3.64, 11.38, 38.02], [3.64, 7.82, 38.02], [1.96, 6.97, 36.53], [3.64, 8.72, 36.5], [3.64, 10.48, 36.5], [1.96, 9.6, 34.95], [3.64, 11.36, 34.94], [3.64, 7.85, 34.94], [1.96, 6.97, 33.41], [3.64, 8.72, 33.41], [3.64, 10.48, 33.41], [1.96, 9.6, 31.85], [3.64, 11.36, 31.86], [3.64, 7.85, 31.85], [1.96, 6.96, 30.27], [3.64, 8.72, 30.31], [3.64, 10.48, 30.32], [1.96, 9.6, 28.74], [3.64, 11.35, 28.76], [3.63, 7.86, 28.76], [1.95, 12.22, 27.29], [3.63, 8.8, 27.27], [3.64, 10.47, 27.22], [1.96, 4.33, 37.96], [3.64, 6.11, 38.02], [3.64, 2.56, 38.02], [1.96, 1.7, 36.53], [3.64, 3.46, 36.5], [3.64, 5.21, 36.5], [1.96, 4.34, 34.95], [3.64, 6.09, 34.94], [3.64, 2.58, 34.94], [1.96, 1.7, 33.41], [3.64, 3.46, 33.41], [3.64, 5.21, 33.41], [1.95, 4.34, 31.82], [3.64, 6.09, 31.84], [3.64, 2.59, 31.86], [1.96, 1.7, 30.31], [3.63, 3.46, 30.31], [3.63, 5.22, 30.27], [1.98, 4.33, 28.72], [3.63, 6.09, 28.68], [3.61, 2.56, 28.77], [1.98, 7.05, 27.17], [3.62, 3.37, 27.25], [3.62, 5.06, 27.13], [1.96, 20.13, 37.96], [3.64, 0.85, 38.02], [3.64, 18.36, 38.02], [1.96, 17.5, 36.53], [3.64, 19.25, 36.5], [3.64, 21.01, 36.5], [1.96, 20.13, 34.95], [3.64, 0.83, 34.94], [3.64, 18.38, 34.94], [1.96, 17.5, 33.41], [3.64, 19.26, 33.41], [3.64, 21.01, 33.41], [1.98, 20.12, 31.85], [3.64, 0.83, 31.87], [3.64, 18.37, 31.85], [1.99, 17.49, 30.3], [3.65, 19.24, 30.28], [3.65, 21.01, 30.35], [1.97, 20.12, 28.82], [3.65, 0.82, 28.83], [3.66, 18.36, 28.64], [1.98, 1.57, 27.17], [3.62, 19.36, 27.15], [3.66, -0.04, 27.36]], "largest_force_eV_per_A": 0.028}, "notes_on_the_results": {"warnings": ["Alone, the slab of TiP₂S₆ has states deep in its gap, as a face that isn't fully reconstructed does. Its bare levels, the dipole and the work may therefore be far from a real surface's, and so may the line-up where the crystals hardly bond.", "The joined cell has rearranged, moving an atom of S in TiP₂S₆ by 3.1 Å, and another search could end elsewhere.", "The crystals have begun to react or mix, and the values include that. These atoms have lost at least half of their shortest bonds to their own crystal, and are bonded to the other: 2 P of TiP₂S₆ (from S to B) and 3 S of TiP₂S₆ (from P to B).", "Alone, the slab of TiP₂S₆ has rearranged, moving an atom of Ti by 1.5 Å. Its bare levels are that slab's, and the work is measured against it."]}, "run_times": ["structure search with the learned potential PET-MAD and D3 (300 atoms): 661 s on 16 vCPUs (Intel Xeon).", "r²SCAN+rVV10 potentials and edges of a bulk crystal in our DFT code (18 atoms): 48 s on 16 vCPUs (Intel Xeon).", "HSE06 band edges of a bulk crystal in our DFT code (18 atoms): 22 s on 16 vCPUs (AMD EPYC).", "r²SCAN+rVV10 relaxation of a slab in our DFT code (300 atoms): 2,653 s on 60 vCPUs (AMD EPYC).", "r²SCAN+rVV10 single point of a slab in our DFT code (300 atoms): 381 s on 60 vCPUs (Intel Xeon).", "r²SCAN+rVV10 relaxation of a slab in our DFT code, 2 runs (108 to 192 atoms): 237 to 248 s each on 16 vCPUs (AMD EPYC, Intel Xeon).", "r²SCAN+rVV10 single point of a slab in our DFT code, 2 runs (108 to 192 atoms): 167 to 180 s each on 16 vCPUs (Intel Xeon)."]}